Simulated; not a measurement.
{"reaction": "WCl5 + cyclo[NHSiH2NHSiH2] → W(NHSiH2NHSiH2Cl)Cl4", "site": "cyclo[NHSiH2NHSiH2] stands for a silazane ring of two Si. The surface is silicon nitride.", "what": "Exchange, which opens the ring. It breaks W–Cl and Si–N, and makes W–N and Si–Cl.", "about": "In area-selective deposition, unwanted growth often starts at a few sites or flaws of the surface that should stay bare. This is one first reaction at such a site, of a precursor, a fragment of one, an inhibitor, a co-reactant or a by-product. The second reactant is a small molecule that stands for one site of a surface, and its other groups only cap the bonds that would go on into the solid. It's free in the gas, so it lacks the solid's stiffness, crowding and neighbouring sites, and a cap that bends round and binds can set a value or a trend. Each molecule is taken as a monomer, though some dimerise, as many of Al's do. The entropies and rates are those of two free molecules, so they don't give a chance of sticking to a surface. The reaction was listed by rule, so the same pair may react faster in another way, and its molecules may never have been made. A complex may be held by a cap, and needn't be the lowest. Formulas show which atoms were joined at the start, and no multiple bonds.", "method": {"program": "PySCF 2.15.1, in Gaussian basis sets with density fitting. Elements beyond Kr have scalar-relativistic core potentials, and lighter ones no relativity.", "search": "The learned potential OrbMol-v2 searched each molecule's shapes, conformers and spins. It sought the path from random guesses with the bonds half made, and by drawing the free molecules together, and followed each saddle down on both sides. Isomers of one complex are taken to interconvert freely.", "structures": "The lowest few forms of each molecule and the lowest path's saddles were relaxed in ωB97X-D3(BJ), in def2-TZVP with def2-SVP on C and H. So were that path's intermediates, and the reactants' complex and the deepest one where the potential binds them by over 34 kJ/mol, in one whole spin. That functional also gave the harmonic vibrations (by finite differences), the dipoles, the Mayer bond orders and the Hirshfeld charges, whose free atoms are spherical, spin-restricted Hartree–Fock ones.", "energies": "Single points on those structures in def2-TZVPD, with no counterpoise correction. ωB97M-V is the main method, and each molecule has the spin that is lowest in it. Open shells are unrestricted, and so is a singlet saddle, pair's complex or molecule with a partly filled d shell, where ωB97X-D3(BJ) finds that lower. Those states were tested for stability only in that functional, from which the others start. The d⁰ molecules of Cr, Ru and Os were tested too, unless a doubt says otherwise, but are taken as open shells only where all four functionals prefer that by 8 kJ/mol or more, since exact exchange favours it. Other singlet molecules are restricted and untested. r²SCAN has no exact exchange, and usually puts barriers too low. Spin–orbit coupling is left out, but for the levels of free O, OH and halogen atoms, which are from separate first-order PBE0 runs in our DFT code.", "thermal_terms": "Ideal gases at 1 bar, of rigid rotors with unscaled harmonic vibrations, each in one conformer. The entropy of modes under about 100 cm⁻¹ is damped by Grimme's formula. All the methods share these terms.", "rates": "Transition-state theory from the free reactants over each saddle, with Eckart's tunnelling. That is in series with their meeting, as hard spheres 5 Å across, and with the products' parting, by detailed balance with such a meeting (or for a single product, with its falling apart at kT/h). They're forward rates, in the limit of high pressure, with any complex in a steady state. An error of 10 kJ/mol changes one eightfold at 300 °C. The shared entropies' error can be tenfold too, and isn't in the spread."}, "known_errors": ["Against measurements on small molecules, ωB97M-V missed three of our five marks. Its reaction enthalpies are off by 7 kJ/mol on average (8%) in 27 cases with no transition metal, which passed, and by 20 (24%) in 14 with one, which missed. Its 16 rates of abstraction are off threefold on average, which passed. Its 12 other rates are off twentyfold, and their changes between like cases by 106%, which missed. The worst are its only two of transition metals: Ti(NMe2)4 with NH3 is ten million times too slow, for no known reason, and Fe(CO)4 with H2, which changes spin, 20,000 times too fast. Its 20 activation energies are off by 7 kJ/mol (42%), which missed. In that order CCSD(T), which lacks that Ti case, is off by 6%, 16%, elevenfold, eightfold and 21%. Four more cases have no calculated rate. Nearly all the rates are of silanes and germanes, and none is of Mo, W, Ru, Rh or Ir, nor of an exchange between centres, a silylation, an addition to an oxo or a transfer of O.", "In 47 random cases with a rate, most of them small, a separate search from other random starts gave one over ten times higher in 1 (2%), by 300,000 times, and over ten times lower in 2.", "DFT refines only the potential's lowest saddle for a stage, unless that fails. ", "No site's model was checked against a measurement on a surface. So a small difference between two sites may be chance."], "molecules": {"WCl5": {"spin": "doublet", "reacting_bonds": ["W–Cl 2.30 Å, order 1.10"], "charges_e": ["W +0.51"], "dipole_D": 0.77, "symmetry_number": 6}, "cyclo[NHSiH2NHSiH2]": {"spin": "singlet", "reacting_bonds": ["Si–N 1.73 Å, order 1.05"], "charges_e": ["Si +0.42"], "dipole_D": 0.0, "symmetry_number": 4}, "W(NHSiH2NHSiH2Cl)Cl4": {"spin": "doublet", "reacting_bonds": ["W–N 1.89 Å, order 1.36", "Si–Cl 2.06 Å, order 1.11"], "charges_e": ["W +0.56", "Si +0.39"], "dipole_D": 2.12, "symmetry_number": 1}}, "the_parted_bond_in_the_product": "W–Cl 4.51 Å, order 0.00", "reaction_enthalpy_at_298_K_kJ_mol": {"ωB97M-V": -162.3, "PW6B95-D3(BJ)": -152.5, "PBE0-D3(BJ)": -162.1, "r²SCAN-D4": -156.9, "range": "9.8 kJ/mol, 6% of their mean size", "signs": "agree"}, "of_which_zero_point_kJ_mol": 7.7, "reaction_entropy_at_298_K_J_mol_K": -153.5, "ωB97M-V_reaction_free_energy_at_1_bar_kJ_mol": {"100 °C": -104.0, "200 °C": -87.2, "300 °C": -70.4, "400 °C": -53.6}, "paths": [{"whole_spin": "doublet", "tries": 128, "path": "The lowest found. A lower one may exist.", "stages": [{"saddle_between": "the reactants' complex and the product, by descents on the potential, whose saddle is like this one", "imaginary_mode_cm-1": "122i", "enthalpy_over_the_free_reactants_at_298_K_kJ_mol": {"ωB97M-V": -65.7, "PW6B95-D3(BJ)": -67.5, "PBE0-D3(BJ)": -68.9, "r²SCAN-D4": -58.5, "range": "10.4 kJ/mol, 16% of their mean size", "signs": "agree"}, "of_which_zero_point_kJ_mol": 10.2, "entropy_at_298_K_J_mol_K": -190.8, "parting": ["W–Cl 2.51 Å, order 0.55", "Si–N 2.02 Å, order 0.61"], "forming": ["W–N 2.07 Å, order 0.72", "Si–Cl 2.31 Å, order 0.64"], "charge_on_the_first_reactants_atoms_e": -0.03, "spin_on_them": 0.99, "structure_Å": "W 0.00 0.00 0.00; Cl 0.66 2.11 0.67; Cl -0.35 -0.56 2.16; Cl -0.31 -2.20 -0.61; Cl -1.99 0.70 -0.77; Cl 0.72 0.44 -2.36; N 3.08 -2.29 -1.18; H 3.33 -3.14 -1.66; Si 2.64 -0.79 -1.95; H 2.53 -1.24 -3.36; H 3.64 0.30 -1.92; N 2.03 -0.41 -0.05; H 2.53 0.41 0.28; Si 2.76 -1.96 0.46; H 1.87 -2.88 1.20; H 3.93 -1.62 1.31"}], "lowest_complexes_found": [{"what": "the reactants' complex", "enthalpy_over_the_free_reactants_at_298_K_kJ_mol": {"ωB97M-V": -106.1, "PW6B95-D3(BJ)": -105.5, "PBE0-D3(BJ)": -104.6, "r²SCAN-D4": -95.2, "range": "10.9 kJ/mol, 11% of their mean size", "signs": "agree"}, "entropy_at_298_K_J_mol_K": -176.0, "parting": ["W–Cl 2.32 Å, order 1.03", "Si–N 1.81 Å, order 0.84"], "forming": ["W–N 2.20 Å, order 0.50", "Si–Cl 3.26 Å, order 0.05"], "charge_on_the_first_reactants_atoms_e": -0.15, "spin_on_them": 0.98}]}], "rates": {"°C": [100, 200, 300, 400], "log10_rate_constant_cm3_per_molecule_and_s": {"ωB97M-V": [-9.6, -9.6, -10.2, -10.8], "PW6B95-D3(BJ)": [-9.6, -9.6, -10.0, -10.7], "PBE0-D3(BJ)": [-9.6, -9.6, -10.0, -10.6], "r²SCAN-D4": [-9.6, -10.0, -10.7, -11.4], "range": [0.0, 0.4, 0.7, 0.8]}, "ωB97M-V_log10_chance_per_collision": [0.0, -0.1, -0.7, -1.4], "ωB97M-V_limited_at_300_°C_by": "a saddle", "ωB97M-V_tunnelling_factor_at_the_highest_saddle": [1.0, 1.0, 1.0, 1.0]}, "doubts": ["An open 5d shell has strong spin–orbit coupling, which is left out, and can move these energies by tens of kJ/mol.", "Some of these results are doubtful; see the notes after them."], "notes_on_the_results": {"doubts": ["cyclo[NHSiH2NHSiH2] has an imaginary mode, of 164i cm⁻¹, which is counted as real. A lower structure may lie near.", "Its highest saddle lies below the free reactants in electronic energy, where transition-state theory overstates the rate. No barrier was sought on the way into the complex before it."]}, "run_times": ["search over shapes, conformers and spins, with the learned potential OrbMol-v2, 3 runs (6 to 16 atoms): 28 to 67 s each on 4 vCPUs (AMD EPYC).", "ωB97X-D3(BJ) relaxations and vibrations, and single points in four functionals, in PySCF, 2 runs (6 to 16 atoms): 1,793 to 5,805 s each on 16 vCPUs (AMD EPYC, Intel Xeon).", "ωB97X-D3(BJ) relaxations and vibrations, and single points in four functionals, in PySCF (10 atoms): 187 s on 8 vCPUs (AMD EPYC).", "search for a reaction's path, with the learned potential OrbMol-v2, 2 runs (16 atoms): 420 to 467 s each on 16 vCPUs (AMD EPYC).", "ωB97X-D3(BJ) saddle search and vibrations, and single points in four functionals, in PySCF (16 atoms): 3,778 s on 16 vCPUs (Intel Xeon).", "ωB97X-D3(BJ) relaxation of a complex, its vibrations, and single points in four functionals, in PySCF (16 atoms): 7,900 s on 16 vCPUs (AMD EPYC)."]}